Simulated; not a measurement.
{"formula": "KCd2AtO6", "space_group": "R3", "property": "effective masses", "method": {"name": "r²SCAN without spin–orbit coupling or phonons, as the bare bands' conductivity masses, averaged over each edge's carriers at 300 K", "program": "The DFT code and BoltzTraP2 26.3.1"}, "notes": ["A carrier's mass is the harmonic mean over directions.", "The distance to the next band is the least at one k-point, among the states within 0.1 eV of the edge.", "Spin–orbit coupling on its heavy atoms can change the masses markedly.", "Coordinates of k are in the reciprocal axes of the conventional cell.", "The remaining notes are on the crystal's structure and ground state.", "Nearly all the compounds of At from which the hull is built are copies of like elements' compounds, so a missing competing phase is likelier than usual.", "Spin–orbit coupling, left out unless a result names it, is strong in At. In our r²SCAN tests it raised four astatides' formation energies by 0.2 eV per At atom, lowered KAtF₄'s by as much, and narrowed the astatides' gaps by up to 0.9 eV.", "The gap of an oxide of Zn, Cd, In or tetravalent Sn in r²SCAN is often half the real one."], "caution": "Some of these results are doubtful; see the notes after them.", "values": {"electron_mass_mₑ": 0.39, "electron_masses_by_direction_mₑ": {"in the ab plane": 0.38, "along c": 0.4}, "electron_density_of_states_mass_mₑ": 0.37, "effective_density_of_conduction_states_at_300_K_per_cm3": 5.7e+18, "conduction_bottom_at": "Γ", "distance_to_the_next_conduction_band_eV": 3.65, "hole_mass_mₑ": 15, "hole_masses_by_direction_mₑ": {"in the ab plane": 19, "along c": 10}, "hole_density_of_states_mass_mₑ": 19, "effective_density_of_valence_states_at_300_K_per_cm3": 2e+21, "valence_top_at": "near k = (0, 0, 0.51)", "distance_to_the_next_valence_band_eV": 0.0}, "structure": {"cell": {"a": 5.811, "c": 15.538}, "sites": [["K", "3a", 0, 0, 0], ["Cd", "3a", 0, 0, 0.2124], ["Cd", "3a", 0, 0, 0.7273], ["At", "3a", 0, 0, 0.5221], ["O", "9b", 0.039, 0.3692, 0.1209], ["O", "9b", 0.0907, 0.7083, 0.2705]], "relaxed_in": "r²SCAN", "starting_structure": "a guess, made by putting other elements into another crystal's structure, with its cell estimated from like compounds, by learned potentials and a fit to DFT's volumes"}, "ground_state": {"method": "r²SCAN", "program": "dft", "energy_above_hull_meV_per_atom": 94, "magnetic_order": "none"}, "notes_on_the_results": {"notes": ["The gap of these bands, 0.77 eV, is well under HSE06's with spin–orbit coupling, 1.79, so their edges may be other states than the real ones, or have other shapes."], "on_the_method": {"known_error": "We have no test on bands as narrow as its holes', whose masses depend strongly on the functional, and whose real carriers often hop as small polarons."}}, "run_times": {"this_property": ["r²SCAN single point with band energies, 3 runs (10 atoms, 162 k-points): from 18 s (bands at 28 k-points) to 34 s (bands at 60 k-points) on 4 vCPUs (Intel Xeon), summing to 74 s.", "r²SCAN single point with band energies, 3 runs (10 atoms, 162 k-points): from 30 s to 36 s (both of those: bands at 320 k-points) on 16 vCPUs (Intel Xeon), summing to 97 s.", "BoltzTraP2, band interpolation and Boltzmann transport (10 atoms, 4 bands, 408 irreducible k-points): 32 s on 4 vCPUs (AMD EPYC).", "Together these used 33 vCPU-minutes."]}}